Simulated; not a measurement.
{"formula": "La6RuI10", "space_group": "P-1", "property": "Bader charges", "method": {"name": "r²SCAN+rVV10, with Bader's analysis of the density", "program": "our DFT code", "known_error": "In our tests on over 100 crystals, our DFT code's and VASP's mean charges of an element differed by 0.01 e in the median, and by about 0.3 e at most, in perchlorates, where our DFT code's match a calculation with all the electrons."}, "notes": ["Sites are numbered by element in the order of the structure's list, and are given only where an element's atoms differ by 0.05 e or more.", "A Bader charge is not an oxidation state: in a salt it's usually smaller, and in an alloy it also counts how the atoms share the space.", "Our own script averages the atoms' charges, and gives any maximum of the density on a bond between two like atoms of a non-metal or metalloid to those atoms.", "The values leave out spin–orbit coupling."], "caution": "The crystal's structure or ground state is in some doubt; see the notes after the results.", "structure": {"cell": {"a": 8.054, "b": 9.826, "c": 10.128, "alpha": 108.76, "beta": 106.29, "gamma": 97.31}, "sites": [["La", "2i", 0.0238, 0.9016, 0.6961], ["La", "2i", 0.1092, 0.7701, 0.0365], ["La", "2i", 0.3739, 0.1875, 0.1404], ["Ru", "1a", 0, 0, 0], ["I", "2i", 0.0896, 0.8162, 0.3673], ["I", "2i", 0.1913, 0.6282, 0.7254], ["I", "2i", 0.2717, 0.4712, 0.0863], ["I", "2i", 0.3799, 0.2787, 0.4723], ["I", "2i", 0.452, 0.0897, 0.8161]], "relaxed_in": "r²SCAN+rVV10", "starting_structure": "a guess, made by putting other elements into another crystal's structure, and relaxing or resizing it with learned potentials"}, "values": {"mean_charges_e": {"La": 1.55, "Ru": -2.41, "I": -0.69}, "charges_of_unlike_sites_e": {"La1": 1.63, "La2": 1.39, "La3": 1.63, "I1": -0.69, "I2": -0.68, "I3": -0.69, "I4": -0.66, "I5": -0.72}, "mean_basin_volumes_Å3": {"La": 24.8, "Ru": 37.1, "I": 51.3}}, "ground_state": {"method": "r²SCAN+rVV10", "program": "our DFT code", "energy_above_hull_meV_per_atom": 12, "magnetic_order": "none"}, "notes_on_the_results": {"notes": ["The remaining notes are on the crystal's structure and ground state.", "In r²SCAN+rVV10, a gap as narrow as this crystal's is often half the real one, or less."]}, "run_times": {"this_property": ["Our DFT code, r²SCAN+rVV10 single point with Bader charges (17 atoms, 80 k-points): 2.9 min on 16 vCPUs (Intel Xeon)."]}}